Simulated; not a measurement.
{"material": "Im-3m Cs(100) on P2₁/c Pb₂O₃(10-1)", "family": "metals on semiconductors and insulators", "design": {"substrate": "Pb2O3", "film": "Cs", "fit": 1}, "method": "One abrupt interface between two stoichiometric slabs in vacuum, at 0 K, with the film strained to the substrate. Indices are on the axes of each space group's standard setting. Each crystal was relaxed beforehand in r²SCAN+rVV10 in VASP. The learned potential PET-MAD ranked its faces and endings, and with D3 chose the arrangement, and but for magnetic metals and some other magnets set the film's thinning and inner displacements and each slab's far face, which DFT holds as they are. r²SCAN+rVV10 in our DFT code (PAW, 480 eV, dipole correction) relaxed up to 6 Å on each side of the interface, and the same atoms of each slab alone, for up to three pairs of endings. The values are those of the pair with the highest work of separation less the cost of its two cuts, which is the potential's less what the bare slabs gain in DFT. Band edges are those of the unstrained bulk crystals in HSE06, plus any spin–orbit shift from r²SCAN in VASP, lined up by the atoms' potentials in each slab's middle, and followed to the interface along any field there.", "check_against_measurements": {"summary": "The barriers were compared with published measurements on 249 pairs, whatever face was measured and with a pair's two barriers related by its measured gap, and were 0.45 eV off for electrons and 0.53 for holes (root mean square), with the largest misses on wide gaps. Their differences between two substrates under one metal beat predicting none, though for electrons only narrowly without the gaps of over 5 eV, but those between two metals on one substrate didn't: they were 0.44 eV off against 0.38, though 70% of those measured at 0.2 eV or more had the right sign. The works were compared with those of 62 pairs, mostly from liquid drops on ceramics or glass and then raised by 28% (the median by which the solid metals' calculated surface energies exceed their liquids' measured surface tensions), and were 0.76 J/m² too high on average, most of all on nitrides, SiC and diamond, and their differences were worse than predicting none (1.04 against 0.54 J/m²). The dipole is unchecked. Where two metals' barriers were calculated to differ by 0.65 eV or more, the measured difference was typically a third of that, so a ranking of metals is the calculation's, and may not hold in real contacts. The 25 electron barriers that were calculated at 0.6 eV or less, with 1.5 eV or more for holes, were 0.5 eV too low on average. About a fifth of the library was added after this comparison: most of its magnets, ordered alloys and semimetals, every crystal of over 24 atoms, and those with Pr, Nd or a noble gas. Eleven electron barriers with those metals, seven of them Cr's, were then 0.77 eV off, or 0.43 without Cr on BN, which was 2.2 eV too low. Three more were stopped unfinished.", "properties": {"electron barrier": {"bar": "missed, with an error in a change of substrate of 0.63 eV, against a bar of 0.40 and 1.31 for predicting no change", "least_change_taken_as_resolved": "0.65 eV"}, "hole barrier": {"bar": "missed, with an error in a change of substrate of 0.80 eV, against a bar of 0.40 and 1.71 for predicting no change", "least_change_taken_as_resolved": "0.8 eV"}}, "failed": {"a barrier's change between two metals on one substrate": "an error of 0.44 eV, against a bar of 0.40 and 0.38 for predicting no change", "work of separation": "an error in a change of 1.04 J/m², against a bar of 0.45 and 0.54 for predicting no change"}}, "known_limit": "Against measurements of liquid metals on crystals with a gap, this method's works of separation did worse than predicting no change. They are those of ideal, clean faces, and can be many times the measured ones, above all on diamond, SiC and nitrides.", "warnings": ["Nothing tests how far the two crystals would react in time, or whether this interface could be grown. Other faces, endings or oxygen contents can give very different values."], "caution": "Some of these results are doubtful; see the notes after them.", "substrate": {"formula": "Pb2O3", "space_group": "P2_1/c", "lattice_lengths_A": [7.562, 5.659, 7.824], "face": "(10-1)", "cells_in_the_ending": 1, "outer_planes_before_relaxing": "O, O₂ at 0.5 Å, Pb₂ at 1.1 Å, Pb₂ at 1.5 Å", "on_the_relaxed_bare_face": "each element's outermost atom lies at a depth of 0.0 Å for O and 0.9 Å for Pb", "hse06_gap_eV": 1.99, "r2scan_rvv10_gap_without_spin_orbit_coupling_eV": 1.41, "spin_orbit_coupling_included": true, "bare_ionisation_energy_eV": 6.59, "bare_electron_affinity_eV": 4.6}, "film": {"formula": "Cs", "space_group": "Im-3m", "lattice_lengths_A": [6.161, 6.161, 6.161], "face": "(100)", "cells_in_the_ending": 1, "outer_planes_before_relaxing": "Cs, Cs at 3.1 Å", "note": "The lattice lengths are the unstrained crystal's, and the bare levels the strained film's.", "bare_work_function_eV": 2.06}, "fit": "4 cells of Cs(100) on 3 of Pb₂O₃(10-1), with [01-1] along [101], in 144.1 Å² and 226 atoms; the film is strained by −2.5% and −2.6% in the plane and +0.7% along its normal", "values": {"electron_barrier_eV": 0.2, "hole_barrier_eV": 1.78, "work_of_separation_J_per_m2": 1.59, "shortest_distance_across_A": 2.69, "interface_dipole_eV": -2.75}, "standard_errors": {"electron_barrier_eV": 0.2, "hole_barrier_eV": 0.2, "interface_dipole_eV": 0.2}, "definitions": {"electron_barrier_eV": "The substrate's conduction edge less the Fermi level.", "hole_barrier_eV": "The Fermi level less the substrate's valence edge.", "work_of_separation_J_per_m2": "The energy to part the interface into two relaxed slabs, with the film still strained.", "shortest_distance_across_A": "The shortest distance between an atom of the substrate and one of the film.", "interface_dipole_eV": "How far joining raises the film's levels against the substrate's, from where a common vacuum level puts them.", "standard_errors": "Rough allowances for tied endings, a field in a slab, charge in r²SCAN's bands or a semimetal's gap on the k-mesh. They aren't statistical, and leave out the method's own error."}, "search": ["the learned potential PET-MAD, with D3's dispersion, relaxed 32 placings, and has a work of separation of 1.66 J/m² for this one", "Pb₂O₃ ends, before relaxing and in one cell of its face, in O, O₂ at 0.5 Å, Pb₂ at 1.1 Å, Pb₂ at 1.5 Å"], "other_endings": [], "bonding": "shortest distance across 2.69 Å (Cs–O, the film's atom first); contacts within 1.17 times their covalent radii and 0.7 Å of both atoms' shortest: Cs–O 13.9 per nm² at 2.69–3.14 Å, Cs–Pb 0.7 per nm² at 3.50 Å", "structure": {"cell_A": [[0.0, 8.49, 0.0], [-16.976, 0.0, 0.0], [0.0, 0.0, 44.8]], "symbols": "O O O Pb Pb Pb Pb O O O O O O Pb Pb Pb Pb O O O O O O Pb Pb Pb Pb O O O O O O Pb Pb Pb Pb O O O O O O Pb Pb Pb Pb O O O O O O Pb Pb Pb Pb O O O O O O Pb Pb Pb Pb O O O O O O Pb Pb Pb Pb O O O O O O Pb Pb Pb Pb O O O O O O Pb Pb Pb Pb O O O O O O Pb Pb Pb Pb O O O O O O Pb Pb Pb Pb O O O O O O Pb Pb Pb Pb O O O O O O Pb Pb Pb Pb O O O O O O Pb Pb Pb Pb O O O O O O Pb Pb Pb Pb O O O O O O Pb Pb Pb Pb O O O O O O Pb Pb Pb Pb O O O O O O Pb Pb Pb Pb O O O O O O Pb Pb Pb Pb O O O O O O Pb Pb Pb Pb O O O Cs Cs Cs Cs Cs Cs Cs Cs Cs Cs Cs Cs Cs Cs Cs Cs", "substrate_atoms": 210, "positions_from_the_learned_potential_A": [[-9.09, 5.74, 6.66], [-6.33, 4.03, 6.89], [-9.28, 2.29, 7.21], [-7.19, 1.86, 7.61], [-7.25, 5.79, 7.68], [-10.04, 4.14, 7.78], [-10.01, 7.99, 7.76], [-7.79, 7.78, 8.28], [-11.02, 6.04, 8.67], [-8.28, 4.65, 9.18], [-10.97, 3.17, 9.57], [-7.9, 1.76, 9.93], [-10.55, 0.1, 10.05], [-7.07, 8.08, 10.63], [-7.09, 3.64, 10.74], [-9.87, 1.86, 11.0], [-9.85, 5.86, 11.08], [-6.38, 5.43, 11.59], [-9.0, 3.71, 11.77], [-6.04, 2.35, 12.19], [-8.87, 0.83, 12.74], [-6.18, 7.97, 13.16], [-9.21, 6.28, 13.41], [-7.02, 5.81, 13.86], [-7.05, 1.36, 13.89], [-9.93, 8.08, 14.25], [-9.96, 3.63, 14.28], [-7.77, 3.16, 14.73], [-10.8, 1.46, 14.98], [-8.11, 0.11, 15.4], [-10.94, 7.08, 15.95], [-7.97, 5.73, 16.37], [-10.6, 4.04, 16.61], [-7.13, 3.57, 17.07], [-7.1, 7.61, 17.1], [-9.88, 5.84, 17.46], [-9.85, 1.39, 17.48], [-6.38, 0.91, 17.94], [-9.0, 7.71, 18.19], [-6.04, 6.36, 18.6], [-8.87, 4.84, 19.15], [-6.18, 3.49, 19.57], [-9.21, 1.8, 19.82], [-7.02, 1.32, 20.28], [-7.05, 5.36, 20.3], [-9.93, 3.6, 20.66], [-9.96, 7.64, 20.69], [-7.77, 7.16, 21.15], [-10.8, 5.47, 21.39], [-8.11, 4.12, 21.81], [-10.94, 2.6, 22.36], [-7.97, 1.25, 22.78], [-10.58, 8.01, 23.15], [-7.17, 7.6, 23.44], [-7.06, 3.16, 23.45], [-9.87, 1.38, 23.83], [-9.87, 5.5, 23.71], [-6.36, 5.01, 24.34], [-8.96, 3.29, 24.57], [-5.97, 2.03, 25.04], [-8.98, 0.85, 25.91], [-6.43, 7.69, 25.9], [-9.21, 6.1, 26.01], [-7.1, 5.56, 26.4], [-6.89, 1.08, 26.75], [-9.94, 7.82, 27.11], [-9.74, 3.12, 26.71], [-7.72, 2.86, 27.6], [-10.82, 1.26, 28.09], [-9.4, 7.19, 29.01], [-3.43, 5.74, 6.66], [-0.67, 4.03, 6.89], [-3.62, 2.29, 7.21], [-1.53, 1.86, 7.61], [-1.59, 5.79, 7.68], [-4.38, 4.14, 7.78], [-4.35, 7.99, 7.76], [-2.13, 7.78, 8.28], [-5.36, 6.04, 8.67], [-2.62, 4.65, 9.18], [-5.31, 3.17, 9.57], [-2.24, 1.76, 9.93], [-4.9, 0.1, 10.05], [-1.41, 8.08, 10.63], [-1.43, 3.64, 10.74], [-4.21, 1.86, 11.0], [-4.19, 5.86, 11.08], [-0.73, 5.43, 11.59], [-3.35, 3.71, 11.77], [-0.38, 2.35, 12.19], [-3.21, 0.83, 12.74], [-0.52, 7.97, 13.16], [-3.55, 6.28, 13.41], [-1.36, 5.81, 13.86], [-1.39, 1.36, 13.89], [-4.27, 8.08, 14.25], [-4.3, 3.63, 14.28], [-2.11, 3.16, 14.73], [-5.14, 1.46, 14.98], [-2.45, 0.11, 15.4], [-5.28, 7.08, 15.95], [-2.31, 5.73, 16.37], [-4.94, 4.04, 16.61], [-1.47, 3.57, 17.07], [-1.44, 7.61, 17.1], [-4.22, 5.84, 17.46], [-4.19, 1.39, 17.48], [-0.72, 0.91, 17.94], [-3.35, 7.71, 18.19], [-0.38, 6.36, 18.6], [-3.21, 4.84, 19.15], [-0.52, 3.49, 19.57], [-3.55, 1.8, 19.82], [-1.36, 1.32, 20.28], [-1.39, 5.36, 20.3], [-4.27, 3.6, 20.66], [-4.3, 7.64, 20.69], [-2.11, 7.16, 21.15], [-5.14, 5.47, 21.39], [-2.45, 4.12, 21.81], [-5.28, 2.6, 22.36], [-2.31, 1.25, 22.78], [-4.93, 7.96, 23.12], [-1.45, 7.62, 23.49], [-1.39, 3.16, 23.5], [-4.19, 1.3, 23.9], [-4.17, 5.53, 23.63], [-0.61, 5.02, 24.35], [-3.34, 3.23, 24.57], [-0.4, 2.01, 25.09], [-3.47, 0.55, 25.91], [-0.61, 7.75, 25.89], [-3.23, 5.59, 26.2], [-1.03, 5.65, 26.46], [-1.48, 0.96, 26.93], [-4.24, 7.38, 27.26], [-4.11, 3.5, 26.61], [-2.34, 2.78, 27.74], [-6.24, 0.46, 28.66], [-2.39, 8.02, 28.46], [-14.74, 5.74, 6.66], [-11.99, 4.03, 6.89], [-14.94, 2.29, 7.21], [-12.85, 1.86, 7.61], [-12.91, 5.79, 7.68], [-15.7, 4.14, 7.78], [-15.67, 7.99, 7.76], [-13.45, 7.78, 8.28], [-16.68, 6.04, 8.67], [-13.93, 4.65, 9.18], [-16.63, 3.17, 9.57], [-13.56, 1.76, 9.93], [-16.21, 0.1, 10.05], [-12.73, 8.08, 10.63], [-12.75, 3.64, 10.74], [-15.53, 1.86, 11.0], [-15.51, 5.86, 11.08], [-12.04, 5.43, 11.59], [-14.66, 3.71, 11.77], [-11.7, 2.35, 12.19], [-14.53, 0.83, 12.74], [-11.83, 7.97, 13.16], [-14.86, 6.28, 13.41], [-12.68, 5.81, 13.86], [-12.71, 1.36, 13.89], [-15.59, 8.08, 14.25], [-15.62, 3.63, 14.28], [-13.43, 3.16, 14.73], [-16.46, 1.46, 14.98], [-13.77, 0.11, 15.4], [-16.59, 7.08, 15.95], [-13.63, 5.73, 16.37], [-16.26, 4.04, 16.61], [-12.79, 3.57, 17.07], [-12.76, 7.61, 17.1], [-15.54, 5.84, 17.46], [-15.51, 1.39, 17.48], [-12.04, 0.91, 17.94], [-14.66, 7.71, 18.19], [-11.7, 6.36, 18.6], [-14.53, 4.84, 19.15], [-11.83, 3.49, 19.57], [-14.86, 1.8, 19.82], [-12.68, 1.32, 20.28], [-12.71, 5.36, 20.3], [-15.59, 3.6, 20.66], [-15.62, 7.64, 20.69], [-13.43, 7.16, 21.15], [-16.46, 5.47, 21.39], [-13.77, 4.12, 21.81], [-16.59, 2.6, 22.36], [-13.63, 1.25, 22.78], [-16.23, 8.0, 23.1], [-12.82, 7.67, 23.44], [-12.75, 3.13, 23.48], [-15.58, 1.33, 23.93], [-15.4, 5.54, 23.68], [-12.03, 4.96, 24.39], [-14.69, 3.24, 24.53], [-11.65, 1.98, 25.07], [-14.57, 0.6, 25.78], [-11.89, 7.71, 26.3], [-14.65, 5.64, 26.07], [-12.54, 5.39, 26.54], [-12.73, 1.18, 26.89], [-15.45, 7.79, 27.39], [-15.45, 3.54, 26.6], [-13.36, 3.17, 27.48], [-16.77, 1.08, 28.22], [-13.77, 0.42, 28.61], [-3.13, 4.58, 38.14], [-15.88, 4.56, 34.93], [-3.99, 1.45, 29.87], [-2.58, 4.98, 29.51], [-11.62, 4.58, 38.14], [-7.4, 4.56, 34.93], [-11.65, 3.52, 29.65], [-11.98, 7.56, 30.11], [-7.37, 0.33, 38.14], [-3.15, 0.32, 34.93], [-6.97, 6.41, 29.84], [-8.44, 1.45, 30.06], [-15.86, 0.33, 38.14], [-11.64, 0.32, 34.93], [-0.4, 7.93, 30.38], [-15.21, 2.45, 29.88]], "relaxed_positions_A": [[-9.09, 5.74, 6.66], [-6.33, 4.03, 6.89], [-9.28, 2.29, 7.21], [-7.19, 1.86, 7.61], [-7.25, 5.79, 7.68], [-10.04, 4.14, 7.78], [-10.01, 7.99, 7.76], [-7.79, 7.78, 8.28], [-11.02, 6.04, 8.67], [-8.28, 4.65, 9.18], [-10.97, 3.17, 9.57], [-7.9, 1.76, 9.93], [-10.55, 0.1, 10.05], [-7.07, 8.08, 10.63], [-7.09, 3.64, 10.74], [-9.87, 1.86, 11.0], [-9.85, 5.86, 11.08], [-6.38, 5.43, 11.59], [-9.0, 3.71, 11.77], [-6.04, 2.35, 12.19], [-8.87, 0.83, 12.74], [-6.18, 7.97, 13.16], [-9.21, 6.28, 13.41], [-7.02, 5.81, 13.86], [-7.05, 1.36, 13.89], [-9.93, 8.08, 14.25], [-9.96, 3.63, 14.28], [-7.77, 3.16, 14.73], [-10.8, 1.46, 14.98], [-8.11, 0.11, 15.4], [-10.94, 7.08, 15.95], [-7.97, 5.73, 16.37], [-10.6, 4.04, 16.61], [-7.13, 3.57, 17.07], [-7.1, 7.61, 17.1], [-9.88, 5.84, 17.46], [-9.85, 1.39, 17.48], [-6.38, 0.91, 17.94], [-9.0, 7.71, 18.19], [-6.04, 6.36, 18.6], [-8.87, 4.84, 19.15], [-6.18, 3.49, 19.57], [-9.21, 1.8, 19.82], [-7.02, 1.32, 20.28], [-7.05, 5.36, 20.3], [-9.93, 3.6, 20.66], [-9.96, 7.64, 20.69], [-7.77, 7.16, 21.15], [-10.8, 5.47, 21.39], [-8.11, 4.12, 21.81], [-10.94, 2.6, 22.36], [-7.97, 1.25, 22.78], [-10.74, 7.77, 22.96], [-7.16, 7.65, 23.47], [-7.08, 3.12, 23.48], [-9.98, 1.17, 23.94], [-9.89, 5.55, 23.71], [-6.23, 5.03, 24.2], [-8.57, 3.63, 24.93], [-5.94, 2.02, 25.08], [-8.86, 0.85, 26.34], [-6.3, 7.67, 25.81], [-9.26, 6.3, 25.92], [-7.19, 5.46, 26.19], [-6.76, 1.0, 26.83], [-10.05, 7.78, 27.23], [-9.49, 3.0, 26.85], [-7.45, 2.78, 27.83], [-10.94, 1.16, 28.24], [-9.65, 6.91, 29.08], [-3.43, 5.74, 6.66], [-0.67, 4.03, 6.89], [-3.62, 2.29, 7.21], [-1.53, 1.86, 7.61], [-1.59, 5.79, 7.68], [-4.38, 4.14, 7.78], [-4.35, 7.99, 7.76], [-2.13, 7.78, 8.28], [-5.36, 6.04, 8.67], [-2.62, 4.65, 9.18], [-5.31, 3.17, 9.57], [-2.24, 1.76, 9.93], [-4.9, 0.1, 10.05], [-1.41, 8.08, 10.63], [-1.43, 3.64, 10.74], [-4.21, 1.86, 11.0], [-4.19, 5.86, 11.08], [-0.73, 5.43, 11.59], [-3.35, 3.71, 11.77], [-0.38, 2.35, 12.19], [-3.21, 0.83, 12.74], [-0.52, 7.97, 13.16], [-3.55, 6.28, 13.41], [-1.36, 5.81, 13.86], [-1.39, 1.36, 13.89], [-4.27, 8.08, 14.25], [-4.3, 3.63, 14.28], [-2.11, 3.16, 14.73], [-5.14, 1.46, 14.98], [-2.45, 0.11, 15.4], [-5.28, 7.08, 15.95], [-2.31, 5.73, 16.37], [-4.94, 4.04, 16.61], [-1.47, 3.57, 17.07], [-1.44, 7.61, 17.1], [-4.22, 5.84, 17.46], [-4.19, 1.39, 17.48], [-0.72, 0.91, 17.94], [-3.35, 7.71, 18.19], [-0.38, 6.36, 18.6], [-3.21, 4.84, 19.15], [-0.52, 3.49, 19.57], [-3.55, 1.8, 19.82], [-1.36, 1.32, 20.28], [-1.39, 5.36, 20.3], [-4.27, 3.6, 20.66], [-4.3, 7.64, 20.69], [-2.11, 7.16, 21.15], [-5.14, 5.47, 21.39], [-2.45, 4.12, 21.81], [-5.28, 2.6, 22.36], [-2.31, 1.25, 22.78], [-4.96, 8.0, 23.04], [-1.44, 7.64, 23.51], [-1.39, 3.16, 23.51], [-4.2, 1.3, 23.91], [-4.11, 5.57, 23.63], [-0.59, 5.02, 24.34], [-3.34, 3.23, 24.56], [-0.44, 1.97, 25.08], [-3.48, 0.51, 25.89], [-0.64, 7.74, 25.84], [-3.21, 5.62, 26.04], [-1.05, 5.66, 26.43], [-1.51, 0.98, 26.91], [-4.24, 7.29, 27.25], [-4.14, 3.58, 26.58], [-2.39, 2.8, 27.7], [-6.22, 0.14, 28.67], [-2.42, 8.08, 28.42], [-14.74, 5.74, 6.66], [-11.99, 4.03, 6.89], [-14.94, 2.29, 7.21], [-12.85, 1.86, 7.61], [-12.91, 5.79, 7.68], [-15.7, 4.14, 7.78], [-15.67, 7.99, 7.76], [-13.45, 7.78, 8.28], [-16.68, 6.04, 8.67], [-13.93, 4.65, 9.18], [-16.63, 3.17, 9.57], [-13.56, 1.76, 9.93], [-16.21, 0.1, 10.05], [-12.73, 8.08, 10.63], [-12.75, 3.64, 10.74], [-15.53, 1.86, 11.0], [-15.51, 5.86, 11.08], [-12.04, 5.43, 11.59], [-14.66, 3.71, 11.77], [-11.7, 2.35, 12.19], [-14.53, 0.83, 12.74], [-11.83, 7.97, 13.16], [-14.86, 6.28, 13.41], [-12.68, 5.81, 13.86], [-12.71, 1.36, 13.89], [-15.59, 8.08, 14.25], [-15.62, 3.63, 14.28], [-13.43, 3.16, 14.73], [-16.46, 1.46, 14.98], [-13.77, 0.11, 15.4], [-16.59, 7.08, 15.95], [-13.63, 5.73, 16.37], [-16.26, 4.04, 16.61], [-12.79, 3.57, 17.07], [-12.76, 7.61, 17.1], [-15.54, 5.84, 17.46], [-15.51, 1.39, 17.48], [-12.04, 0.91, 17.94], [-14.66, 7.71, 18.19], [-11.7, 6.36, 18.6], [-14.53, 4.84, 19.15], [-11.83, 3.49, 19.57], [-14.86, 1.8, 19.82], [-12.68, 1.32, 20.28], [-12.71, 5.36, 20.3], [-15.59, 3.6, 20.66], [-15.62, 7.64, 20.69], [-13.43, 7.16, 21.15], [-16.46, 5.47, 21.39], [-13.77, 4.12, 21.81], [-16.59, 2.6, 22.36], [-13.63, 1.25, 22.78], [-16.24, 8.04, 23.05], [-12.88, 7.59, 23.45], [-12.73, 3.12, 23.5], [-15.57, 1.34, 23.95], [-15.39, 5.51, 23.75], [-12.1, 5.05, 24.28], [-14.71, 3.27, 24.54], [-11.87, 2.23, 25.3], [-14.67, 0.66, 25.84], [-11.92, 7.76, 26.22], [-14.65, 5.65, 26.08], [-12.52, 5.41, 26.46], [-12.77, 1.22, 26.97], [-15.51, 7.78, 27.39], [-15.46, 3.52, 26.66], [-13.49, 3.16, 27.7], [-16.78, 1.15, 28.18], [-13.8, 0.24, 28.56], [-3.62, 4.62, 37.95], [-16.37, 4.61, 34.74], [-4.16, 1.47, 29.8], [-2.2, 4.77, 29.61], [-12.11, 4.62, 37.95], [-7.89, 4.61, 34.74], [-11.48, 3.81, 29.61], [-12.04, 7.71, 30.32], [-7.86, 0.37, 37.95], [-3.64, 0.36, 34.74], [-7.1, 5.99, 29.68], [-8.48, 1.16, 30.06], [-16.35, 0.37, 37.95], [-12.13, 0.36, 34.74], [-0.6, 8.17, 30.42], [-15.05, 2.33, 29.96]], "largest_force_eV_per_A": 0.102}, "notes_on_the_results": {"warnings": ["The Fermi level has reached r²SCAN's own conduction band, whose carriers hold it back, so the barriers are less sure. The edges are read just behind the relaxed atoms.", "The joined cell has rearranged, moving an atom of O in Pb₂O₃ by 2.1 Å and an atom of Cs in Cs by 4.5 Å, and another search could end elsewhere.", "The crystals have begun to react or mix, and the values include that. These atoms have lost at least half of their shortest bonds to their own crystal, and are bonded to the other: 1 O of Pb₂O₃ (from Pb to Cs).", "Relaxation hadn't settled in the joined cell (0.10 eV/Å)."]}, "run_times": ["structure search with the learned potential PET-MAD and D3 (226 atoms): 1,032 s on 16 vCPUs (AMD EPYC).", "r²SCAN+rVV10 potentials and edges of a bulk crystal in our DFT code (20 atoms): 25 s on 16 vCPUs (Intel Xeon).", "HSE06 band edges of a bulk crystal in our DFT code (20 atoms): 13 s on 60 vCPUs (AMD EPYC).", "r²SCAN+rVV10 relaxation of a slab in our DFT code, 4 runs (16 to 226 atoms): 57 to 7,305 s each on 16 vCPUs (Intel Xeon).", "r²SCAN+rVV10 single point of a slab in our DFT code (226 atoms): 813 s on 60 vCPUs (AMD EPYC).", "r²SCAN+rVV10 relaxation of a slab in our DFT code (210 atoms): 409 s on 16 vCPUs (Intel Xeon).", "r²SCAN+rVV10 single point of a slab in our DFT code (210 atoms): 655 s on 16 vCPUs (Intel Xeon).", "r²SCAN+rVV10 single point of a slab in our DFT code (16 atoms): 103 s on 16 vCPUs (Intel Xeon)."]}